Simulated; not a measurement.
{"material": "P6/mmm SrPd₅(10-10) on Pmn2₁ AgCd₂GaS₄(010)", "family": "metals on semiconductors and insulators", "design": {"substrate": "AgCd2GaS4", "film": "SrPd5", "fit": 1}, "method": "One abrupt interface between two stoichiometric slabs in vacuum, at 0 K, with the film strained to the substrate. Indices are on the axes of each space group's standard setting. Each crystal was relaxed beforehand in r²SCAN+rVV10 in VASP. The learned potential PET-MAD ranked its faces and endings, and with D3 chose the arrangement, and but for magnetic metals and some other magnets set the film's thinning and inner displacements and each slab's far face, which DFT holds as they are. r²SCAN+rVV10 in our DFT code (PAW, 480 eV, dipole correction) relaxed up to 6 Å on each side of the interface, and the same atoms of each slab alone, for up to three pairs of endings. The values are those of the pair with the highest work of separation less the cost of its two cuts, which is the potential's less what the bare slabs gain in DFT. Band edges are those of the unstrained bulk crystals in HSE06, plus any spin–orbit shift from r²SCAN in VASP, lined up by the atoms' potentials in each slab's middle, and followed to the interface along any field there.", "check_against_measurements": {"summary": "The barriers were compared with published measurements on 249 pairs, whatever face was measured and with a pair's two barriers related by its measured gap, and were 0.45 eV off for electrons and 0.53 for holes (root mean square), with the largest misses on wide gaps. Their differences between two substrates under one metal beat predicting none, though for electrons only narrowly without the gaps of over 5 eV, but those between two metals on one substrate didn't: they were 0.44 eV off against 0.38, though 70% of those measured at 0.2 eV or more had the right sign. The works were compared with those of 62 pairs, mostly from liquid drops on ceramics or glass and then raised by 28% (the median by which the solid metals' calculated surface energies exceed their liquids' measured surface tensions), and were 0.76 J/m² too high on average, most of all on nitrides, SiC and diamond, and their differences were worse than predicting none (1.04 against 0.54 J/m²). The dipole is unchecked. Where two metals' barriers were calculated to differ by 0.65 eV or more, the measured difference was typically a third of that, so a ranking of metals is the calculation's, and may not hold in real contacts. The 25 electron barriers that were calculated at 0.6 eV or less, with 1.5 eV or more for holes, were 0.5 eV too low on average. About a fifth of the library was added after this comparison: most of its magnets, ordered alloys and semimetals, every crystal of over 24 atoms, and those with Pr, Nd or a noble gas. Eleven electron barriers with those metals, seven of them Cr's, were then 0.77 eV off, or 0.43 without Cr on BN, which was 2.2 eV too low. Three more were stopped unfinished.", "properties": {"electron barrier": {"bar": "missed, with an error in a change of substrate of 0.63 eV, against a bar of 0.40 and 1.31 for predicting no change", "least_change_taken_as_resolved": "0.65 eV"}, "hole barrier": {"bar": "missed, with an error in a change of substrate of 0.80 eV, against a bar of 0.40 and 1.71 for predicting no change", "least_change_taken_as_resolved": "0.8 eV"}}, "failed": {"a barrier's change between two metals on one substrate": "an error of 0.44 eV, against a bar of 0.40 and 0.38 for predicting no change", "work of separation": "an error in a change of 1.04 J/m², against a bar of 0.45 and 0.54 for predicting no change"}}, "known_limit": "Against measurements of liquid metals on crystals with a gap, this method's works of separation did worse than predicting no change. They are those of ideal, clean faces, and can be many times the measured ones, above all on diamond, SiC and nitrides.", "warnings": ["Nothing tests how far the two crystals would react in time, or whether this interface could be grown. Other faces, endings or oxygen contents can give very different values."], "caution": "Some of these results are doubtful; see the notes after them.", "substrate": {"formula": "AgCd2GaS4", "space_group": "Pmn2_1", "lattice_lengths_A": [8.135, 6.902, 6.609], "face": "(010)", "cells_in_the_ending": 1, "outer_planes_before_relaxing": "Cd₂S₂, AgGaS₂ at 1.1 Å", "on_the_relaxed_bare_face": "each element's outermost atom lies at a depth of 0.0 Å for S, 0.8 Å for Cd, 1.1 Å for Ga and 1.2 Å for Ag", "hse06_gap_eV": 2.23, "r2scan_rvv10_gap_without_spin_orbit_coupling_eV": 1.56, "spin_orbit_coupling_included": true, "bare_ionisation_energy_eV": 6.63, "bare_electron_affinity_eV": 4.4}, "film": {"formula": "SrPd5", "space_group": "P6/mmm", "lattice_lengths_A": [5.387, 5.387, 4.39], "face": "(10-10)", "cells_in_the_ending": 1, "outer_planes_before_relaxing": "Pd, Pd₂ at 0.8 Å, Pd at 1.6 Å", "on_the_relaxed_bare_face": "each element's outermost atom lies at a depth of 0.0 Å for Pd and 3.2 Å for Sr", "note": "The lattice lengths are the unstrained crystal's, and the bare levels the strained film's.", "bare_work_function_eV": 5.15}, "fit": "5 cells of SrPd₅(10-10) on 2 of AgCd₂GaS₄(010), with [1-213] along [001], in 107.5 Å² and 218 atoms; the film is strained by −4.4% and −4.9% in the plane and +5.9% along its normal", "values": {"electron_barrier_eV": 0.88, "hole_barrier_eV": 1.34, "work_of_separation_J_per_m2": 1.68, "shortest_distance_across_A": 2.33, "interface_dipole_eV": -0.14}, "standard_errors": {}, "definitions": {"electron_barrier_eV": "The substrate's conduction edge less the Fermi level.", "hole_barrier_eV": "The Fermi level less the substrate's valence edge.", "work_of_separation_J_per_m2": "The energy to part the interface into two relaxed slabs, with the film still strained.", "shortest_distance_across_A": "The shortest distance between an atom of the substrate and one of the film.", "interface_dipole_eV": "How far joining raises the film's levels against the substrate's, from where a common vacuum level puts them."}, "search": ["the learned potential PET-MAD, with D3's dispersion, relaxed 32 placings of 2 pairs of endings, and has a work of separation of 1.77 J/m² for this one", "AgCd₂GaS₄ ends, before relaxing and in one cell of its face, in Cd₂S₂, AgGaS₂ at 1.1 Å", "SrPd₅ ends, before relaxing and in one cell of its face, in Pd, Pd₂ at 0.8 Å, Pd at 1.6 Å"], "other_endings": ["in the same DFT with SrPd₅ ending in SrPd, Pd at 1.6 Å, Pd₂ at 2.3 Å, which ranks 0.27 J/m² behind: electron barrier 0.52 eV, hole barrier 1.71 eV, dipole −1.66 eV and work of separation 1.42 J/m², with a bare work function of 3.25 eV for SrPd₅ and Pd–S nearest across (its joined cell's furthest atom, of Cd, moved 1.49 Å; less sure, for a rearranged joined cell)"], "bonding": "shortest distance across 2.33 Å (Pd–S, the film's atom first); contacts within 1.17 times their covalent radii and 0.7 Å of both atoms' shortest: Pd–S 9.3 per nm² at 2.33–2.52 Å, Pd–Cd 18.6 per nm² at 2.63–3.23 Å, Pd–Ag 0.9 per nm² at 2.86 Å, Pd–Ga 0.9 per nm² at 2.99 Å", "structure": {"cell_A": [[6.609, 0.0, 0.0], [0.0, 16.27, 0.0], [0.0, 0.0, 53.76]], "symbols": "Cd Cd S S S Ga Ag S S Ag Ga S S S Cd Cd Cd Cd S S S Ga Ag S S Ag Ga S S S Cd Cd Cd Cd S S S Ga Ag S S Ag Ga S S S Cd Cd Cd Cd S S S Ga Ag S S Ag Ga S S S Cd Cd Cd Cd S S S Ga Ag S S Ag Ga S S S Cd Cd Cd Cd S S S Ga Ag S S Ag Ga S S S Cd Cd Cd Cd S S S Ga Ag S S Ag Ga S S S Cd Cd Cd Cd S S S Ga Ag S S Ag Ga S S S Cd Cd Sr Pd Pd Pd Pd Pd Sr Pd Pd Pd Pd Pd Sr Pd Pd Pd Pd Pd Sr Pd Pd Pd Pd Pd Sr Pd Pd Pd Pd Pd Sr Pd Pd Pd Pd Pd Sr Pd Pd Pd Pd Pd Sr Pd Pd Pd Pd Pd Sr Pd Pd Pd Pd Pd Sr Pd Pd Pd Pd Pd Sr Pd Pd Pd Pd Pd Sr Pd Pd Pd Pd Pd Sr Pd Pd Pd Pd Pd Sr Pd Pd Pd Pd Pd Sr Pd Pd Pd Pd Pd", "substrate_atoms": 128, "positions_from_the_learned_potential_A": [[3.76, 2.04, 7.64], [3.75, 6.09, 7.65], [6.04, 2.19, 6.87], [6.03, 5.96, 6.88], [2.34, 4.07, 7.92], [0.03, 4.07, 7.95], [6.53, 0.01, 8.07], [2.52, 0.0, 8.38], [5.9, 4.07, 10.17], [3.35, 4.07, 10.28], [3.31, 0.0, 10.52], [5.59, 16.27, 10.5], [2.57, 1.9, 11.5], [2.57, 6.24, 11.5], [0.03, 2.06, 11.51], [0.03, 6.08, 11.51], [3.33, 2.01, 13.92], [3.33, 6.12, 13.92], [5.87, 2.17, 13.93], [5.87, 5.96, 13.93], [2.29, 4.07, 14.94], [0.01, 4.07, 14.95], [0.01, 0.0, 15.05], [2.54, 0.0, 15.24], [5.85, 4.07, 17.09], [3.31, 4.07, 17.28], [3.32, 0.0, 17.38], [5.59, 0.0, 17.39], [2.57, 1.9, 18.4], [2.57, 6.24, 18.4], [0.03, 2.06, 18.41], [0.03, 6.08, 18.41], [3.33, 2.01, 20.83], [3.33, 6.12, 20.83], [5.87, 2.17, 20.83], [5.87, 5.96, 20.83], [2.29, 4.07, 21.84], [0.01, 4.07, 21.85], [0.01, 0.0, 21.96], [2.54, 0.0, 22.14], [5.85, 4.07, 24.0], [3.31, 4.07, 24.18], [3.32, 0.0, 24.28], [5.59, 0.0, 24.3], [2.57, 1.9, 25.3], [2.57, 6.24, 25.3], [0.03, 2.06, 25.31], [0.03, 6.08, 25.31], [3.33, 1.9, 27.71], [3.28, 6.21, 27.75], [5.85, 2.06, 27.74], [5.81, 6.02, 27.68], [2.16, 4.03, 28.39], [6.52, 4.06, 28.58], [6.58, 16.15, 29.1], [2.53, 16.24, 29.11], [5.64, 4.31, 30.64], [3.07, 4.18, 30.66], [3.37, 0.19, 31.23], [5.64, 0.17, 31.42], [2.55, 2.13, 32.16], [2.46, 6.01, 32.23], [5.58, 2.56, 32.4], [6.46, 5.96, 32.31], [3.76, 10.18, 7.64], [3.75, 14.23, 7.65], [6.04, 10.33, 6.87], [6.03, 14.09, 6.88], [2.34, 12.2, 7.92], [0.03, 12.21, 7.95], [6.53, 8.15, 8.07], [2.52, 8.14, 8.38], [5.9, 12.2, 10.17], [3.35, 12.2, 10.28], [3.31, 8.14, 10.52], [5.59, 8.14, 10.5], [2.57, 10.03, 11.5], [2.57, 14.37, 11.5], [0.03, 10.19, 11.51], [0.03, 14.21, 11.51], [3.33, 10.15, 13.92], [3.33, 14.26, 13.92], [5.87, 10.31, 13.93], [5.87, 14.1, 13.93], [2.29, 12.2, 14.94], [0.01, 12.2, 14.95], [0.01, 8.14, 15.05], [2.54, 8.14, 15.24], [5.85, 12.2, 17.09], [3.31, 12.2, 17.28], [3.32, 8.14, 17.38], [5.59, 8.14, 17.39], [2.57, 10.03, 18.4], [2.57, 14.37, 18.4], [0.03, 10.19, 18.41], [0.03, 14.21, 18.41], [3.33, 10.15, 20.83], [3.33, 14.26, 20.83], [5.87, 10.31, 20.83], [5.87, 14.1, 20.83], [2.29, 12.2, 21.84], [0.01, 12.2, 21.85], [0.01, 8.14, 21.96], [2.54, 8.14, 22.14], [5.85, 12.2, 24.0], [3.31, 12.2, 24.18], [3.32, 8.14, 24.28], [5.59, 8.14, 24.3], [2.57, 10.03, 25.3], [2.57, 14.37, 25.3], [0.03, 10.19, 25.31], [0.03, 14.21, 25.31], [3.31, 10.05, 27.74], [3.35, 14.26, 27.72], [5.85, 10.26, 27.73], [5.88, 14.1, 27.73], [2.28, 12.16, 28.65], [6.6, 12.17, 28.72], [6.51, 8.1, 29.02], [2.44, 8.13, 29.16], [5.93, 12.29, 30.86], [3.42, 12.52, 30.81], [3.11, 8.0, 31.36], [5.36, 8.3, 31.29], [1.87, 9.72, 32.41], [2.85, 14.45, 32.28], [4.97, 10.61, 32.55], [0.44, 13.41, 32.84], [2.55, 11.74, 46.79], [5.85, 11.73, 46.89], [0.56, 13.36, 45.28], [2.88, 14.18, 44.42], [4.86, 12.55, 44.43], [2.55, 11.73, 43.56], [4.53, 10.11, 41.95], [3.87, 13.36, 41.96], [2.54, 11.73, 40.36], [4.86, 12.54, 39.52], [2.88, 14.17, 39.51], [4.53, 10.1, 38.75], [2.6, 11.7, 37.07], [5.78, 11.66, 37.07], [0.59, 13.31, 35.69], [2.8, 14.17, 34.6], [4.91, 12.71, 34.57], [2.64, 11.69, 33.49], [5.19, 14.99, 46.79], [1.89, 14.99, 46.89], [3.21, 0.35, 45.28], [5.52, 1.16, 44.42], [0.89, 15.8, 44.43], [5.19, 14.99, 43.56], [0.56, 13.36, 41.95], [6.51, 0.34, 41.96], [5.19, 14.99, 40.36], [0.89, 15.8, 39.52], [5.52, 1.16, 39.51], [0.55, 13.36, 38.6], [5.12, 15.01, 37.02], [1.95, 15.0, 37.07], [2.99, 0.42, 35.38], [5.44, 1.03, 34.87], [0.68, 15.64, 34.57], [4.97, 15.14, 33.33], [3.87, 5.23, 46.79], [0.57, 5.23, 46.89], [1.88, 6.85, 45.28], [4.2, 7.67, 44.42], [6.18, 6.04, 44.43], [3.87, 5.23, 43.56], [5.85, 3.6, 41.95], [5.19, 6.85, 41.96], [3.87, 5.23, 40.36], [6.18, 6.04, 39.52], [4.2, 7.66, 39.51], [5.84, 3.59, 38.71], [3.95, 5.22, 37.09], [0.64, 5.07, 37.06], [2.06, 6.78, 35.54], [4.29, 7.75, 34.5], [6.24, 6.21, 34.94], [4.04, 5.26, 33.77], [1.22, 1.97, 46.79], [4.53, 1.97, 46.89], [5.85, 3.6, 45.28], [1.55, 4.41, 44.42], [3.54, 2.78, 44.43], [1.22, 1.97, 43.56], [3.21, 0.35, 41.95], [2.55, 3.6, 41.96], [1.22, 1.97, 40.36], [3.54, 2.78, 39.52], [1.56, 4.41, 39.51], [3.21, 0.37, 38.67], [1.13, 1.97, 37.08], [4.39, 2.1, 37.02], [5.79, 3.63, 35.2], [1.56, 4.45, 34.48], [3.54, 2.71, 34.23], [1.04, 1.87, 33.87], [6.51, 8.48, 46.79], [3.21, 8.48, 46.89], [4.53, 10.11, 45.28], [0.23, 10.92, 44.42], [2.22, 9.29, 44.43], [6.51, 8.48, 43.56], [1.89, 6.86, 41.95], [1.22, 10.11, 41.96], [6.51, 8.48, 40.36], [2.22, 9.29, 39.52], [0.23, 10.92, 39.51], [1.88, 6.86, 38.56], [6.53, 8.54, 37.0], [3.28, 8.55, 37.04], [4.51, 10.2, 35.29], [0.29, 10.98, 34.62], [2.19, 9.22, 34.67], [6.58, 8.54, 33.35]], "relaxed_positions_A": [[3.76, 2.04, 7.64], [3.75, 6.09, 7.65], [6.04, 2.19, 6.87], [6.03, 5.96, 6.88], [2.34, 4.07, 7.92], [0.03, 4.07, 7.95], [6.53, 0.01, 8.07], [2.52, 0.0, 8.38], [5.9, 4.07, 10.17], [3.35, 4.07, 10.28], [3.31, 0.0, 10.52], [5.59, 16.27, 10.5], [2.57, 1.9, 11.5], [2.57, 6.24, 11.5], [0.03, 2.06, 11.51], [0.03, 6.08, 11.51], [3.33, 2.01, 13.92], [3.33, 6.12, 13.92], [5.87, 2.17, 13.93], [5.87, 5.96, 13.93], [2.29, 4.07, 14.94], [0.01, 4.07, 14.95], [0.01, 0.0, 15.05], [2.54, 0.0, 15.24], [5.85, 4.07, 17.09], [3.31, 4.07, 17.28], [3.32, 0.0, 17.38], [5.59, 0.0, 17.39], [2.57, 1.9, 18.4], [2.57, 6.24, 18.4], [0.03, 2.06, 18.41], [0.03, 6.08, 18.41], [3.33, 2.01, 20.83], [3.33, 6.12, 20.83], [5.87, 2.17, 20.83], [5.87, 5.96, 20.83], [2.29, 4.07, 21.84], [0.01, 4.07, 21.85], [0.01, 0.0, 21.96], [2.54, 0.0, 22.14], [5.85, 4.07, 24.0], [3.31, 4.07, 24.18], [3.32, 0.0, 24.28], [5.59, 0.0, 24.3], [2.57, 1.9, 25.3], [2.57, 6.24, 25.3], [0.03, 2.06, 25.31], [0.03, 6.08, 25.31], [3.32, 1.91, 27.72], [3.29, 6.2, 27.75], [5.84, 2.09, 27.73], [5.81, 6.02, 27.69], [2.19, 4.04, 28.44], [6.55, 4.06, 28.61], [6.57, 16.2, 29.0], [2.5, 16.23, 29.08], [5.7, 4.24, 30.69], [3.16, 4.16, 30.72], [3.31, 0.15, 31.21], [5.57, 0.07, 31.32], [2.47, 2.09, 32.1], [2.45, 6.02, 32.22], [5.66, 2.39, 32.36], [6.45, 5.97, 32.3], [3.76, 10.18, 7.64], [3.75, 14.23, 7.65], [6.04, 10.33, 6.87], [6.03, 14.09, 6.88], [2.34, 12.2, 7.92], [0.03, 12.21, 7.95], [6.53, 8.15, 8.07], [2.52, 8.14, 8.38], [5.9, 12.2, 10.17], [3.35, 12.2, 10.28], [3.31, 8.14, 10.52], [5.59, 8.14, 10.5], [2.57, 10.03, 11.5], [2.57, 14.37, 11.5], [0.03, 10.19, 11.51], [0.03, 14.21, 11.51], [3.33, 10.15, 13.92], [3.33, 14.26, 13.92], [5.87, 10.31, 13.93], [5.87, 14.1, 13.93], [2.29, 12.2, 14.94], [0.01, 12.2, 14.95], [0.01, 8.14, 15.05], [2.54, 8.14, 15.24], [5.85, 12.2, 17.09], [3.31, 12.2, 17.28], [3.32, 8.14, 17.38], [5.59, 8.14, 17.39], [2.57, 10.03, 18.4], [2.57, 14.37, 18.4], [0.03, 10.19, 18.41], [0.03, 14.21, 18.41], [3.33, 10.15, 20.83], [3.33, 14.26, 20.83], [5.87, 10.31, 20.83], [5.87, 14.1, 20.83], [2.29, 12.2, 21.84], [0.01, 12.2, 21.85], [0.01, 8.14, 21.96], [2.54, 8.14, 22.14], [5.85, 12.2, 24.0], [3.31, 12.2, 24.18], [3.32, 8.14, 24.28], [5.59, 8.14, 24.3], [2.57, 10.03, 25.3], [2.57, 14.37, 25.3], [0.03, 10.19, 25.31], [0.03, 14.21, 25.31], [3.3, 10.04, 27.75], [3.34, 14.25, 27.73], [5.83, 10.27, 27.73], [5.87, 14.09, 27.72], [2.25, 12.15, 28.65], [6.58, 12.16, 28.74], [6.51, 8.12, 29.0], [2.44, 8.11, 29.16], [5.87, 12.35, 30.87], [3.33, 12.43, 30.84], [3.12, 8.02, 31.37], [5.38, 8.32, 31.28], [1.91, 9.77, 32.37], [2.8, 14.42, 32.28], [5.03, 10.63, 32.61], [0.43, 13.4, 32.9], [2.56, 11.75, 46.83], [5.87, 11.75, 46.94], [0.57, 13.38, 45.33], [2.89, 14.19, 44.47], [4.87, 12.56, 44.47], [2.56, 11.75, 43.6], [4.54, 10.13, 42.0], [3.88, 13.38, 42.01], [2.56, 11.75, 40.4], [4.87, 12.56, 39.56], [2.89, 14.19, 39.55], [4.55, 10.11, 38.78], [2.6, 11.71, 37.11], [5.81, 11.67, 37.11], [0.61, 13.32, 35.72], [2.81, 14.21, 34.62], [4.92, 12.74, 34.64], [2.69, 11.69, 33.53], [5.2, 15.01, 46.83], [1.9, 15.01, 46.94], [3.22, 0.36, 45.33], [5.53, 1.18, 44.47], [0.91, 15.82, 44.47], [5.2, 15.01, 43.6], [0.58, 13.38, 42.0], [6.52, 0.36, 42.01], [5.2, 15.01, 40.4], [0.91, 15.82, 39.56], [5.53, 1.17, 39.55], [0.56, 13.38, 38.64], [5.14, 15.03, 37.06], [1.96, 15.03, 37.11], [2.98, 0.47, 35.41], [5.43, 1.03, 34.86], [0.69, 15.66, 34.6], [4.97, 15.14, 33.35], [3.88, 5.25, 46.83], [0.58, 5.24, 46.94], [1.9, 6.87, 45.33], [4.21, 7.68, 44.47], [6.19, 6.06, 44.47], [3.88, 5.24, 43.6], [5.86, 3.62, 42.0], [5.2, 6.87, 42.01], [3.88, 5.24, 40.4], [6.19, 6.05, 39.56], [4.21, 7.68, 39.55], [5.85, 3.6, 38.74], [3.95, 5.2, 37.09], [0.63, 5.11, 37.1], [2.08, 6.8, 35.56], [4.33, 7.79, 34.55], [6.26, 6.2, 34.93], [4.05, 5.32, 33.78], [1.24, 1.99, 46.83], [4.54, 1.99, 46.94], [5.86, 3.62, 45.33], [1.57, 4.43, 44.47], [3.55, 2.8, 44.47], [1.24, 1.99, 43.6], [3.22, 0.37, 42.0], [2.56, 3.61, 42.01], [1.23, 1.99, 40.4], [3.55, 2.8, 39.56], [1.57, 4.43, 39.55], [3.21, 0.38, 38.72], [1.16, 2.01, 37.12], [4.43, 2.08, 37.06], [5.8, 3.62, 35.21], [1.6, 4.45, 34.55], [3.59, 2.73, 34.14], [1.07, 1.9, 33.97], [6.52, 8.5, 46.83], [3.22, 8.5, 46.94], [4.54, 10.13, 45.33], [0.24, 10.94, 44.47], [2.23, 9.31, 44.47], [6.52, 8.5, 43.6], [1.9, 6.87, 42.0], [1.24, 10.12, 42.01], [6.52, 8.5, 40.4], [2.23, 9.31, 39.56], [0.25, 10.94, 39.55], [1.9, 6.88, 38.62], [6.54, 8.54, 37.04], [3.29, 8.56, 37.08], [4.51, 10.23, 35.34], [0.31, 10.98, 34.62], [2.2, 9.23, 34.68], [6.62, 8.52, 33.33]], "largest_force_eV_per_A": 0.041}, "notes_on_the_results": {"warnings": ["The joined cell has rearranged, moving an atom of Cd in AgCd₂GaS₄ by 1.7 Å, and another search could end elsewhere.", "The crystals have begun to react or mix, and the values include that. These atoms have lost at least half of their shortest bonds to their own crystal, and are bonded to the other: 1 S of AgCd₂GaS₄ (from Ag to Pd)."]}, "run_times": ["structure search with the learned potential PET-MAD and D3 (218 atoms): 396 s on 16 vCPUs (Intel Xeon).", "r²SCAN+rVV10 potentials and edges of a bulk crystal in our DFT code (16 atoms): 10 s on 16 vCPUs (AMD EPYC).", "HSE06 band edges of a bulk crystal in our DFT code (16 atoms): 14 s on 16 vCPUs (AMD EPYC).", "r²SCAN+rVV10 relaxation of a slab in our DFT code, 2 runs (218 atoms): 1,308 to 1,514 s each on 60 vCPUs (Intel Xeon).", "r²SCAN+rVV10 single point of a slab in our DFT code, 2 runs (218 atoms): 593 to 952 s each on 60 vCPUs (Intel Xeon).", "r²SCAN+rVV10 relaxation of a slab in our DFT code, 3 runs (90 to 128 atoms): 83 to 363 s each on 16 vCPUs (AMD EPYC, Intel Xeon).", "r²SCAN+rVV10 single point of a slab in our DFT code, 3 runs (90 to 128 atoms): 81 to 143 s each on 16 vCPUs (AMD EPYC, Intel Xeon)."]}